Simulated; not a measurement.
{"material": "F-43m InSb(111)A on R-3m Ba₃P₂O₈(0001)", "family": "junctions of semiconductors and insulators", "design": {"substrate": "Ba3P2O8", "film": "InSb", "fit": 1}, "method": "One abrupt interface between two stoichiometric slabs in vacuum, at 0 K, with the film strained to the substrate. Indices are on the axes of each space group's standard setting. Each crystal was relaxed beforehand in r²SCAN+rVV10 in VASP. The learned potential PET-MAD ranked its faces and endings, and with D3 chose the arrangement, and but for magnetic metals and some other magnets set the film's thinning and inner displacements and each slab's far face, which DFT holds as they are. r²SCAN+rVV10 in our DFT code (PAW, 480 eV, dipole correction) relaxed up to 6 Å on each side of the interface, and the same atoms of each slab alone, for up to three pairs of endings. The values are those of the pair with the highest work of separation less the cost of its two cuts, which is the potential's less what the bare slabs gain in DFT. Band edges are those of the unstrained bulk crystals in HSE06, plus any spin–orbit shift, lined up by the atoms' potentials in each slab's middle, and followed to the interface along any field there. The spin–orbit shifts of InSb are HSE06's own, on that build. They're how far the whole zone's edges move, against the mean potential, when the coupling is turned on. The spin–orbit shifts of Ba₃P₂O₈ are from r²SCAN in VASP. A bare slab's levels follow its field only until a band edge reaches the Fermi level, but the dipole follows it all the way, as the joined cell's levels do.", "check_against_measurements": {"summary": "The valence offsets were compared with published measurements on 103 pairs, whatever face was measured, and the conduction offsets on 40, many of them derived from measured gaps. They were 0.91 and 0.93 eV off (root mean square). Half of the valence offsets were within 0.38 eV, but 19 missed by over 1 eV, and the worst by 3.9 eV. Sorted afterwards, those with a face that is said to be made neutral by a partly filled plane, or with a warning of a field, did no better than predicting no change, and those with a gap of over 6 eV were about 1.2 eV off. The work and the dipole are unchecked. About a fifth of the library was added after this comparison: most of its magnets, ordered alloys and semimetals, every crystal of over 24 atoms, and those with Pr, Nd or a noble gas.", "properties": {"valence offset": {"bar": "missed, with a mean error in a change of 0.92 eV, against a bar of 0.35 and 1.76 for predicting no change", "least_change_taken_as_resolved": "0.95 eV"}, "conduction offset": {"bar": "missed, with a mean error in a change of 0.70 eV, against a bar of 0.35 and 1.42 for predicting no change", "least_change_taken_as_resolved": "0.95 eV"}}}, "known_limit": "Our DFT code often warns that a k-mesh, which is shifted off Γ, lacks the crystal's symmetry. For 107 bulk crystals with that warning, the HSE06 gaps were within 0.1 eV of VASP's. Its effect on the slabs is untested.", "warnings": ["Nothing tests how far the two crystals would react in time, or whether this interface could be grown. Other faces, endings or oxygen contents can give very different values."], "caution": "Some of these results are doubtful; see the notes after them.", "substrate": {"formula": "Ba3P2O8", "space_group": "R-3m", "lattice_lengths_A": [5.575, 5.575, 20.902], "face": "(0001)", "cells_in_the_ending": 1, "outer_planes_before_relaxing": "Ba, O₃ at 0.5 Å, P at 1.1 Å, BaO₂ at 2.6 Å", "on_the_relaxed_bare_face": "each element's outermost atom lies at a depth of 0.0 Å for Ba, 0.4 Å for O and 0.9 Å for P", "hse06_gap_eV": 7.06, "r2scan_rvv10_gap_without_spin_orbit_coupling_eV": 5.98, "spin_orbit_coupling_included": true, "bare_ionisation_energy_eV": 5.31, "bare_electron_affinity_eV": -1.75}, "film": {"formula": "InSb", "space_group": "F-43m", "lattice_lengths_A": [6.528, 6.528, 6.528], "face": "(111)A", "cells_in_the_ending": 4, "outer_planes_before_relaxing": "In₃, Sb₄ at 0.9 Å", "on_the_relaxed_bare_face": "each element's outermost atom lies at a depth of 0.0 Å for Sb and 0.0 Å for In", "note": "The lattice lengths are the unstrained crystal's, and the bare levels the strained film's.", "hse06_gap_eV": 0.06, "r2scan_rvv10_gap_without_spin_orbit_coupling_eV": 0.09, "spin_orbit_coupling_included": true, "bare_ionisation_energy_eV": null, "bare_electron_affinity_eV": null}, "fit": "4 cells of InSb(111)A on 3 of Ba₃P₂O₈(0001), with [1-10] along [10-10], in 80.8 Å² and 165 atoms; the film is strained by +4.6% and +4.6% in the plane and −2.6% along its normal", "values": {"valence_offset_eV": 3.18, "conduction_offset_eV": -3.82, "work_of_separation_J_per_m2": 0.47, "shortest_distance_across_A": 2.55, "interface_dipole_eV": 2.27, "alignment": "straddling (type I), with the lower conduction edge in InSb and the higher valence edge in InSb"}, "standard_errors": {}, "definitions": {"valence_offset_eV": "The film's valence edge less the substrate's.", "conduction_offset_eV": "The film's conduction edge less the substrate's.", "work_of_separation_J_per_m2": "The energy to part the interface into two relaxed slabs, with the film still strained.", "shortest_distance_across_A": "The shortest distance between an atom of the substrate and one of the film.", "interface_dipole_eV": "How far joining raises the film's levels against the substrate's, from where a common vacuum level puts them."}, "search": ["the learned potential PET-MAD, with D3's dispersion, relaxed 32 placings of 2 pairs of endings, and has a work of separation of 0.47 J/m² for this one", "Ba₃P₂O₈ ends, before relaxing and in one cell of its face, in Ba, O₃ at 0.5 Å, P at 1.1 Å, BaO₂ at 2.6 Å", "InSb(111)A is made neutral by a partly filled outer plane, and ends, before relaxing and in 4 cells of its face, in In₃, Sb₄ at 0.9 Å"], "other_endings": ["in the same DFT with InSb ending in Sb, In₄ at 2.8 Å, which ranks 0.21 J/m² behind: valence offset +2.36 eV, conduction offset −4.63 eV, dipole +1.76 eV and work of separation 0.34 J/m², with Sb–O nearest across (its joined cell's furthest atom, of Sb, moved 2.62 Å; less sure, for a field in a slab, a rearranged joined cell and a rearranged bare slab)"], "bonding": "shortest distance across 2.55 Å (In–O, the film's atom first); contacts within 1.17 times their covalent radii and 0.7 Å of both atoms' shortest: Sb–Ba 5.0 per nm² at 3.31–3.70 Å", "structure": {"cell_A": [[0.0, 9.656, 0.0], [-8.363, -4.828, 0.0], [0.0, 0.0, 56.0]], "symbols": "Ba O O O P O Ba O P O O O Ba Ba O O O P O Ba O P O O O Ba Ba O O O P O Ba O P O O O Ba Ba O O O P O Ba O P O O O Ba Ba O O O P O Ba O P O O O Ba Ba O O O P O Ba O P O O O Ba Ba O O O P O Ba O P O O O Ba Ba O O O P O Ba O P O O O Ba Ba O O O P O Ba O P O O O Ba In Sb Sb Sb Sb In In In In Sb Sb Sb Sb In In In In Sb Sb Sb Sb In In In In Sb Sb Sb Sb In In In In Sb Sb Sb Sb In In In In Sb Sb Sb Sb In In In", "substrate_atoms": 117, "positions_from_the_learned_potential_A": [[-2.79, 4.83, 6.62], [-1.53, 2.33, 7.05], [-4.04, 2.34, 7.05], [-2.8, 0.16, 7.04], [-2.79, 1.61, 7.59], [-2.79, 1.6, 9.13], [-5.57, 3.22, 9.09], [-2.79, 4.83, 9.14], [-8.36, 4.83, 10.68], [-4.05, 4.1, 11.2], [-7.1, 4.1, 11.2], [-5.58, 1.45, 11.2], [-2.79, 1.61, 11.74], [-5.58, 3.22, 13.47], [-4.32, 0.73, 14.01], [-1.26, 0.73, 14.01], [-2.79, 3.37, 14.01], [0.0, 0.0, 14.54], [-5.58, 0.0, 16.07], [-2.79, 1.61, 16.09], [-5.58, 3.22, 16.11], [-5.58, 3.22, 17.64], [-6.83, 2.49, 18.17], [-4.32, 2.49, 18.17], [-5.58, 4.67, 18.17], [-5.58, 0.0, 18.71], [-2.79, 1.61, 20.44], [-4.31, 3.95, 21.03], [-6.84, 3.95, 21.02], [-5.58, 1.76, 21.02], [-5.58, 3.22, 21.55], [-5.58, 3.21, 23.08], [-5.61, -0.05, 23.1], [-2.47, 1.51, 23.15], [-2.76, 1.6, 24.66], [-4.05, 0.86, 25.02], [-1.58, 0.92, 25.46], [-2.82, 3.07, 25.12], [-5.58, 3.22, 25.73], [-5.57, -0.0, 6.62], [-4.32, 7.16, 7.05], [-6.83, -2.49, 7.05], [-5.58, 4.99, 7.04], [-5.58, -3.22, 7.59], [-5.58, 6.43, 9.13], [-8.36, -1.61, 9.09], [-5.57, -0.0, 9.14], [-2.79, 4.83, 10.68], [-6.83, -0.73, 11.2], [-1.53, 4.1, 11.2], [-8.36, -3.37, 11.2], [-5.58, -3.22, 11.74], [-0.0, 3.22, 13.47], [-7.1, -4.1, 14.01], [-4.05, 5.56, 14.01], [-5.58, -1.45, 14.01], [-2.79, 4.83, 14.54], [-8.36, -4.83, 16.07], [-5.58, 6.44, 16.09], [-0.0, 3.22, 16.11], [-0.0, 3.22, 17.64], [-1.26, 2.49, 18.17], [-7.1, -2.34, 18.17], [-8.36, -0.15, 18.17], [-8.36, -4.83, 18.71], [-5.58, -3.22, 20.44], [-7.1, -0.87, 20.91], [-1.27, 3.94, 20.91], [-8.36, -3.07, 20.91], [-0.0, 3.22, 21.41], [-0.0, 3.22, 22.95], [-0.03, 0.05, 23.09], [-5.64, -2.9, 23.15], [-5.58, -3.19, 24.66], [-6.82, 5.69, 25.12], [-4.3, 5.72, 25.02], [-5.58, -1.82, 25.46], [-0.0, 3.22, 25.42], [-8.36, 4.83, 6.62], [-7.11, 2.33, 7.05], [-1.25, 7.17, 7.05], [-0.01, 4.99, 7.04], [-0.0, 6.44, 7.59], [-0.0, 6.43, 9.13], [-2.79, -1.61, 9.09], [-8.36, 4.83, 9.14], [-5.57, 0.0, 10.68], [-1.26, 8.93, 11.2], [-4.32, -0.73, 11.2], [-2.79, 6.28, 11.2], [-8.36, 1.61, 11.74], [-2.79, -1.61, 13.47], [-1.53, 5.56, 14.01], [-6.83, 0.73, 14.01], [-0.0, 8.2, 14.01], [-5.58, -0.0, 14.54], [-2.79, 4.83, 16.07], [-0.0, 6.44, 16.09], [-2.79, 8.05, 16.11], [-2.79, 8.05, 17.64], [-4.05, -2.34, 18.17], [-1.53, 7.32, 18.17], [-2.79, -0.15, 18.17], [-2.79, 4.83, 18.71], [-0.0, 6.44, 20.44], [-1.52, 8.77, 20.98], [-4.04, -0.87, 20.98], [-2.8, 6.59, 20.97], [-2.79, 8.05, 21.5], [-2.79, 8.04, 23.03], [-2.73, 4.83, 23.1], [-0.24, 6.22, 23.15], [-0.02, 6.42, 24.66], [-1.21, 5.74, 25.46], [-7.09, 0.91, 25.12], [-0.02, 7.91, 25.02], [-2.78, 8.05, 25.59], [-5.6, 3.21, 49.38], [-5.61, 3.21, 46.47], [-5.6, -1.62, 46.86], [-1.44, 0.78, 46.85], [-1.44, 5.64, 46.86], [-2.71, 3.21, 45.94], [-2.83, -1.62, 45.95], [-7.06, -3.93, 45.94], [-7.07, 0.69, 45.94], [-2.81, 3.22, 43.09], [-2.81, -1.61, 43.09], [-7.0, -4.02, 43.09], [-7.0, 0.81, 43.09], [-0.03, 3.22, 42.25], [-0.03, 8.05, 42.25], [-4.21, 5.63, 42.25], [-4.21, 0.81, 42.25], [-0.03, 3.22, 39.42], [-0.03, 8.05, 39.42], [-4.21, 5.63, 39.42], [-4.21, 0.81, 39.42], [-5.6, -1.61, 38.58], [-5.6, 3.22, 38.58], [-1.42, 5.63, 38.58], [-1.42, 0.81, 38.58], [-5.6, -1.61, 35.75], [-5.6, 3.22, 35.75], [-1.42, 5.63, 35.75], [-1.42, 0.81, 35.75], [-2.81, -1.61, 34.9], [-2.81, 3.22, 34.9], [-7.0, 0.81, 34.9], [-7.0, -4.02, 34.9], [-2.8, -1.61, 32.09], [-2.85, 3.19, 32.09], [-6.99, 0.86, 32.09], [-6.94, 5.61, 32.09], [-0.05, 8.09, 31.16], [-0.01, 3.22, 31.54], [-4.21, 0.76, 31.16], [-4.14, 5.64, 31.16], [-8.17, 3.33, 28.34], [-8.36, -1.61, 28.71], [-4.37, 0.91, 28.34], [-4.18, 5.41, 28.34], [-5.48, -1.72, 27.91], [-1.53, 0.78, 27.92], [-1.35, 5.77, 27.92]], "relaxed_positions_A": [[-2.79, 4.83, 6.62], [-1.53, 2.33, 7.05], [-4.04, 2.34, 7.05], [-2.8, 0.16, 7.04], [-2.79, 1.61, 7.59], [-2.79, 1.6, 9.13], [-5.57, 3.22, 9.09], [-2.79, 4.83, 9.14], [-8.36, 4.83, 10.68], [-4.05, 4.1, 11.2], [-7.1, 4.1, 11.2], [-5.58, 1.45, 11.2], [-2.79, 1.61, 11.74], [-5.58, 3.22, 13.47], [-4.32, 0.73, 14.01], [-1.26, 0.73, 14.01], [-2.79, 3.37, 14.01], [0.0, 0.0, 14.54], [-5.58, 0.0, 16.07], [-2.79, 1.61, 16.09], [-5.58, 3.22, 16.11], [-5.58, 3.22, 17.64], [-6.83, 2.49, 18.17], [-4.32, 2.49, 18.17], [-5.58, 4.67, 18.17], [-5.58, 0.0, 18.71], [-2.79, 1.61, 20.44], [-4.31, 3.95, 21.01], [-6.84, 3.95, 21.01], [-5.58, 1.76, 21.01], [-5.58, 3.22, 21.54], [-5.58, 3.22, 23.07], [-5.61, -0.05, 23.1], [-2.5, 1.53, 23.13], [-2.77, 1.6, 24.65], [-4.05, 0.86, 25.02], [-1.57, 0.9, 25.41], [-2.81, 3.06, 25.12], [-5.58, 3.21, 25.72], [-5.57, -0.0, 6.62], [-4.32, 7.16, 7.05], [-6.83, -2.49, 7.05], [-5.58, 4.99, 7.04], [-5.58, -3.22, 7.59], [-5.58, 6.43, 9.13], [-8.36, -1.61, 9.09], [-5.57, -0.0, 9.14], [-2.79, 4.83, 10.68], [-6.83, -0.73, 11.2], [-1.53, 4.1, 11.2], [-8.36, -3.37, 11.2], [-5.58, -3.22, 11.74], [0.0, 3.22, 13.47], [-7.1, -4.1, 14.01], [-4.05, 5.56, 14.01], [-5.58, -1.45, 14.01], [-2.79, 4.83, 14.54], [-8.36, -4.83, 16.07], [-5.58, 6.44, 16.09], [0.0, 3.22, 16.11], [0.0, 3.22, 17.64], [-1.26, 2.49, 18.17], [-7.1, -2.34, 18.17], [-8.36, -0.15, 18.17], [-8.36, -4.83, 18.71], [-5.58, -3.22, 20.44], [-7.1, -0.87, 20.9], [-1.27, 3.94, 20.9], [-8.36, -3.07, 20.9], [-0.0, 3.22, 21.41], [-0.0, 3.22, 22.94], [-0.03, 0.05, 23.1], [-5.65, -2.93, 23.13], [-5.58, -3.2, 24.65], [-6.82, 5.69, 25.12], [-4.3, 5.72, 25.02], [-5.57, -1.81, 25.41], [-0.0, 3.22, 25.42], [-8.36, 4.83, 6.62], [-7.11, 2.33, 7.05], [-1.25, 7.17, 7.05], [-0.01, 4.99, 7.04], [-0.0, 6.44, 7.59], [-0.0, 6.43, 9.13], [-2.79, -1.61, 9.09], [-8.36, 4.83, 9.14], [-5.57, 0.0, 10.68], [-1.26, 8.93, 11.2], [-4.32, -0.73, 11.2], [-2.79, 6.28, 11.2], [-8.36, 1.61, 11.74], [-2.79, -1.61, 13.47], [-1.53, 5.56, 14.01], [-6.83, 0.73, 14.01], [0.0, 8.2, 14.01], [-5.58, 0.0, 14.54], [-2.79, 4.83, 16.07], [0.0, 6.44, 16.09], [-2.79, 8.05, 16.11], [-2.79, 8.05, 17.64], [-4.05, -2.34, 18.17], [-1.53, 7.32, 18.17], [-2.79, -0.15, 18.17], [-2.79, 4.83, 18.71], [0.0, 6.44, 20.44], [-1.52, 8.77, 20.97], [-4.05, -0.87, 20.97], [-2.8, 6.59, 20.97], [-2.79, 8.05, 21.49], [-2.79, 8.05, 23.03], [-2.73, 4.83, 23.1], [-0.21, 6.23, 23.13], [-0.02, 6.42, 24.64], [-1.23, 5.73, 25.4], [-7.1, 0.9, 25.12], [-0.02, 7.9, 25.02], [-2.79, 8.04, 25.58], [-5.57, 3.24, 49.45], [-5.58, 3.23, 46.54], [-5.56, -1.6, 46.93], [-1.41, 0.81, 46.92], [-1.41, 5.66, 46.93], [-2.67, 3.23, 46.01], [-2.79, -1.6, 46.02], [-7.03, -3.91, 46.01], [-7.03, 0.71, 46.01], [-2.78, 3.24, 43.16], [-2.78, -1.58, 43.16], [-6.96, -4.0, 43.16], [-6.96, 0.83, 43.16], [0.01, 3.24, 42.32], [0.01, 8.07, 42.32], [-4.18, 5.66, 42.32], [-4.18, 0.83, 42.32], [0.01, 3.24, 39.49], [0.01, 8.07, 39.49], [-4.18, 5.66, 39.49], [-4.18, 0.83, 39.49], [-5.57, -1.58, 38.65], [-5.57, 3.24, 38.65], [-1.39, 5.66, 38.65], [-1.39, 0.83, 38.65], [-5.57, -1.58, 35.82], [-5.57, 3.24, 35.82], [-1.39, 5.66, 35.82], [-1.39, 0.83, 35.82], [-2.78, -1.58, 34.97], [-2.78, 3.24, 34.97], [-6.96, 0.83, 34.97], [-6.96, -4.0, 34.97], [-2.79, -1.6, 32.14], [-2.83, 3.21, 32.14], [-6.96, 0.87, 32.14], [-6.93, 5.61, 32.14], [-0.05, 8.08, 31.2], [0.0, 3.23, 31.58], [-4.18, 0.76, 31.2], [-4.14, 5.66, 31.2], [-8.18, 3.31, 28.36], [-8.36, -1.6, 28.73], [-4.35, 0.93, 28.36], [-4.22, 5.41, 28.36], [-5.48, -1.7, 27.96], [-1.52, 0.77, 27.96], [-1.38, 5.76, 27.97]], "largest_force_eV_per_A": 0.016}, "notes_on_the_results": {"warnings": ["The slab of InSb carries a field, by which its levels are put 0.33 eV lower at the interface than in its middle. The values are less sure for that.", "Alone, the slab of InSb has states deep in its gap, as a face that isn't fully reconstructed does. Its bare levels, the dipole and the work may therefore be far from a real surface's, and so may the line-up where the crystals hardly bond.", "Spin–orbit coupling may close or invert InSb's gap, so its edges may be out by a few tenths of an eV.", "The joined cell has next to no gap in r²SCAN, so the offsets depend on how the states there are filled.", "The comparison with measurements had no search of the whole zone, and took every spin–orbit shift from r²SCAN, so it doesn't test how the edges of InSb are found here."], "why_null": "Values of bare_ionisation_energy_eV and bare_electron_affinity_eV that aren't known to be sound are left out."}, "run_times": ["structure search with the learned potential PET-MAD and D3 (165 atoms): 562 s on 16 vCPUs (AMD EPYC).", "r²SCAN+rVV10 potentials and edges of a bulk crystal in our DFT code, 2 runs (2 to 13 atoms): 5 s each on 16 vCPUs (AMD EPYC).", "HSE06 band edges of a bulk crystal in our DFT code, 2 runs (2 to 13 atoms): 6 to 21 s each on 16 vCPUs (AMD EPYC, Intel Xeon).", "r²SCAN+rVV10 relaxation of a slab in our DFT code, 5 runs (48 to 165 atoms): 137 to 2,104 s each on 16 vCPUs (AMD EPYC, Intel Xeon).", "r²SCAN+rVV10 single point of a slab in our DFT code, 2 runs (165 atoms): 294 to 304 s each on 60 vCPUs (Intel Xeon).", "r²SCAN+rVV10 single point of a slab in our DFT code, 3 runs (48 to 117 atoms): 59 to 180 s each on 16 vCPUs (Intel Xeon).", "HSE06 band edges of Ba₃P₂O₈, at listed points and over the zone, in our DFT code (13 atoms): 19 s on 16 vCPUs (AMD EPYC).", "HSE06 band edges of InSb, at listed points and over the zone, in our DFT code (2 atoms): 8 s on 16 vCPUs (AMD EPYC).", "HSE06 band edges of InSb over the zone, without and with spin–orbit coupling, each started from r²SCAN, in our DFT code (2 atoms): 74 s on 16 vCPUs (Intel Xeon)."]}